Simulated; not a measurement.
{"step": "H2* + Cl* → HCl* + H*", "face": "Mo₃Si(110)", "method": "r²SCAN+rVV10 single points in two plane-wave PAW programs, our DFT code and VASP 6.6.1 (at 600 eV, mostly on its GW or hard potentials, with real-space projectors and from a rough start in RPBE), on a saddle and the minima on its two sides, as rev-vdW-DF2 made them from a learned potential's path. They share the slab of 72 atoms, the k-mesh and the smearing. Both values are without spin, so that they can be compared. rev-vdW-DF2 found no moment at the saddle, though r²SCAN may have a lower, magnetic state. The minima needn't be the lowest states of the reactants and products, and a star marks what is adsorbed. This tests the programs, and says nothing of the functional's own error.", "bonded": {"before": "H to 1 Mo (×2); Cl to 1 Si", "top": "H to 1 Mo", "after": "H to 1 Mo"}, "top_above_the_minimum_before_it_eV": {"our DFT code": 1.044, "VASP": 1.041, "difference": "0.003 eV, 0.3% of their mean size"}, "top_above_the_minimum_after_it_eV": {"our DFT code": 0.054, "VASP": 0.06, "difference": "0.006 eV, of values near zero"}, "run_times": ["r²SCAN+rVV10 single point on a slab in our DFT code, with a search for lower electronic states, 3 runs (75 atoms): 180 to 226 s each on 16 vCPUs (AMD EPYC)."]}